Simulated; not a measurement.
{"formula": "Sr2RhH7", "space_group": "C2/c", "property": "Bader charges", "method": {"name": "r²SCAN, with Bader's analysis of the density", "program": "our DFT code", "known_error": "In our tests on over 100 crystals, our DFT code's and VASP's mean charges of an element differed by 0.01 e in the median, and by about 0.3 e at most, in perchlorates, where our DFT code's match a calculation with all the electrons."}, "notes": ["Sites are numbered by element in the order of the structure's list, and are given only where an element's atoms differ by 0.05 e or more.", "A Bader charge is not an oxidation state: in a salt it's usually smaller, and in an alloy it also counts how the atoms share the space.", "Our own script averages the atoms' charges, and gives any maximum of the density on a bond between two like atoms of a non-metal or metalloid to those atoms.", "The remaining notes are on the crystal's structure and ground state.", "The gap in r²SCAN is typically 20 to 30% too narrow, by our tests."], "values": {"mean_charges_e": {"Sr": 1.55, "Rh": 0.11, "H": -0.46}, "charges_of_unlike_sites_e": {"H1": -0.75, "H2": -0.39, "H3": -0.39, "H4": -0.43, "H5": -0.41, "H6": -0.43, "H7": -0.41}, "mean_basin_volumes_Å3": {"Sr": 18.9, "Rh": 17.4, "H": 9.3}}, "structure": {"cell": {"a": 13.575, "b": 9.613, "c": 8.082, "beta": 114.06}, "sites": [["Sr", "8f", 0.0948, 0.1679, 0.0258], ["Sr", "8f", 0.1426, 0.4277, 0.4736], ["Rh", "8f", 0.17, 0.1463, 0.6978], ["H", "8f", 0.0527, 0.4001, 0.1271], ["H", "8f", 0.0799, 0.0433, 0.7216], ["H", "8f", 0.0999, 0.1484, 0.4743], ["H", "8f", 0.1018, 0.2849, 0.7227], ["H", "8f", 0.237, 0.0087, 0.6827], ["H", "8f", 0.2371, 0.2541, 0.3255], ["H", "8f", 0.2439, 0.1442, 0.9172]], "relaxed_in": "r²SCAN", "starting_structure": "a guess, made by putting other elements into another crystal's structure, and relaxing or resizing it with learned potentials"}, "ground_state": {"method": "r²SCAN", "program": "our DFT code", "energy_above_hull_meV_per_atom": 0, "magnetic_order": "none"}, "run_times": {"this_property": ["Our DFT code, r²SCAN single point with Bader charges (40 atoms, 80 k-points): 24 s on 16 vCPUs (Intel Xeon)."]}}